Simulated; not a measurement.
{"material": "Pnma Sb₂S₃(100) on Cc Cu₂SiSe₃(010)", "family": "junctions of semiconductors and insulators", "design": {"substrate": "Cu2SiSe3", "film": "Sb2S3", "fit": 1}, "method": "One abrupt interface between two stoichiometric slabs in vacuum, at 0 K, with the film strained to the substrate. Indices are on the axes of each space group's standard setting. Each crystal was relaxed beforehand in r²SCAN+rVV10 in VASP. The learned potential PET-MAD ranked its faces and endings, and with D3 chose the arrangement, and but for magnetic metals and some other magnets set the film's thinning and inner displacements and each slab's far face, which DFT holds as they are. r²SCAN+rVV10 in our DFT code (PAW, 480 eV, dipole correction) relaxed up to 6 Å on each side of the interface, and the same atoms of each slab alone, for up to three pairs of endings. The values are those of the pair with the highest work of separation less the cost of its two cuts, which is the potential's less what the bare slabs gain in DFT. Band edges are those of the unstrained bulk crystals in HSE06, plus any spin–orbit shift from r²SCAN in VASP, lined up by the atoms' potentials in each slab's middle, and followed to the interface along any field there.", "check_against_measurements": {"summary": "The valence offsets were compared with published measurements on 103 pairs, whatever face was measured, and the conduction offsets on 40, many of them derived from measured gaps. They were 0.91 and 0.93 eV off (root mean square). Half of the valence offsets were within 0.38 eV, but 19 missed by over 1 eV, and the worst by 3.9 eV. Sorted afterwards, those with a face that is said to be made neutral by a partly filled plane, or with a warning of a field, did no better than predicting no change, and those with a gap of over 6 eV were about 1.2 eV off. The work and the dipole are unchecked. About a fifth of the library was added after this comparison: most of its magnets, ordered alloys and semimetals, every crystal of over 24 atoms, and those with Pr, Nd or a noble gas.", "properties": {"valence offset": {"bar": "missed, with a mean error in a change of 0.92 eV, against a bar of 0.35 and 1.76 for predicting no change", "least_change_taken_as_resolved": "0.95 eV"}, "conduction offset": {"bar": "missed, with a mean error in a change of 0.70 eV, against a bar of 0.35 and 1.42 for predicting no change", "least_change_taken_as_resolved": "0.95 eV"}}}, "known_limit": "Our DFT code often warns that a k-mesh, which is shifted off Γ, lacks the crystal's symmetry. For 107 bulk crystals with that warning, the HSE06 gaps were within 0.1 eV of VASP's. Its effect on the slabs is untested.", "warnings": ["Nothing tests how far the two crystals would react in time, or whether this interface could be grown. Other faces, endings or oxygen contents can give very different values."], "substrate": {"formula": "Cu2SiSe3", "space_group": "Cc", "lattice_lengths_A": [6.653, 11.686, 6.659], "face": "(010)", "cells_in_the_ending": 1, "outer_planes_before_relaxing": "CuSiSe₂, Cu₂Se₂ at 2.0 Å", "on_the_relaxed_bare_face": "each element's outermost atom lies at a depth of 0.0 Å for Se, 1.0 Å for Si and 1.0 Å for Cu", "hse06_gap_eV": 1.41, "r2scan_rvv10_gap_without_spin_orbit_coupling_eV": 0.71, "spin_orbit_coupling_included": true, "bare_ionisation_energy_eV": 5.57, "bare_electron_affinity_eV": 4.16}, "film": {"formula": "Sb2S3", "space_group": "Pnma", "lattice_lengths_A": [11.443, 3.839, 11.22], "face": "(100)", "cells_in_the_ending": 1, "outer_planes_before_relaxing": "S, SbS at 0.8 Å, SbS at 1.9 Å, SbS at 2.8 Å", "on_the_relaxed_bare_face": "each element's outermost atom lies at a depth of 0.0 Å for S and 0.7 Å for Sb", "note": "The lattice lengths are the unstrained crystal's, and the bare levels the strained film's.", "hse06_gap_eV": 1.78, "r2scan_rvv10_gap_without_spin_orbit_coupling_eV": 1.47, "spin_orbit_coupling_included": true, "bare_ionisation_energy_eV": 5.79, "bare_electron_affinity_eV": 4.0}, "fit": "2 cells of Sb₂S₃(100) on 2 of Cu₂SiSe₃(010), with [010] along [101], in 84.1 Å² and 176 atoms; the film is strained by +1.4% and −3.7% in the plane and +1.1% along its normal", "values": {"valence_offset_eV": -1.04, "conduction_offset_eV": -0.67, "work_of_separation_J_per_m2": 0.31, "shortest_distance_across_A": 2.24, "interface_dipole_eV": -0.82, "alignment": "staggered (type II), with the lower conduction edge in Sb₂S₃ and the higher valence edge in Cu₂SiSe₃"}, "standard_errors": {}, "definitions": {"valence_offset_eV": "The film's valence edge less the substrate's.", "conduction_offset_eV": "The film's conduction edge less the substrate's.", "work_of_separation_J_per_m2": "The energy to part the interface into two relaxed slabs, with the film still strained.", "shortest_distance_across_A": "The shortest distance between an atom of the substrate and one of the film.", "interface_dipole_eV": "How far joining raises the film's levels against the substrate's, from where a common vacuum level puts them."}, "search": ["the learned potential PET-MAD, with D3's dispersion, relaxed 32 placings, and has a work of separation of 0.38 J/m² for this one", "Cu₂SiSe₃ ends, before relaxing and in one cell of its face, in CuSiSe₂, Cu₂Se₂ at 2.0 Å", "Sb₂S₃ ends, before relaxing and in one cell of its face, in S, SbS at 0.8 Å, SbS at 1.9 Å, SbS at 2.8 Å"], "other_endings": [], "bonding": "shortest distance across 2.24 Å (S–Si, the film's atom first); contacts within 1.17 times their covalent radii and 0.7 Å of both atoms' shortest: S–Si 1.2 per nm² at 2.24 Å, S–Cu 1.2 per nm² at 2.43 Å, Sb–Se 1.2 per nm² at 3.01 Å", "structure": {"cell_A": [[-4.545, 6.317, 0.0], [-8.761, -6.317, 0.0], [0.0, 0.0, 60.48]], "symbols": "Se Se Si Cu Se Cu Cu Se Cu Si Se Se Se Se Si Cu Se Cu Cu Se Cu Si Se Se Se Se Si Cu Se Cu Cu Se Cu Si Se Se Se Se Si Cu Se Cu Cu Se Cu Si Se Se Se Se Si Cu Se Cu Cu Se Cu Si Se Se Se Se Si Cu Se Cu Cu Se Cu Si Se Se Se Se Si Cu Se Cu Cu Se Cu Si Se Se Se Se Si Cu Se Cu Cu Se Cu Si Se Se S Sb S S Sb Sb S S Sb S S Sb S S Sb Sb S S Sb S S Sb S S Sb Sb S S Sb S S Sb S S Sb Sb S S Sb S S Sb S S Sb Sb S S Sb S S Sb S S Sb Sb S S Sb S S Sb S S Sb Sb S S Sb S S Sb S S Sb Sb S S Sb S", "substrate_atoms": 96, "positions_from_the_learned_potential_A": [[-10.94, -0.91, 7.06], [-8.69, -3.88, 7.22], [-10.57, -2.92, 7.91], [-12.74, 0.26, 8.06], [-3.25, 2.3, 9.21], [-10.05, -0.16, 9.16], [-5.55, 3.07, 9.3], [-7.69, -0.82, 9.43], [-2.29, 3.16, 11.22], [-4.44, 6.16, 11.25], [-11.03, -0.76, 11.27], [-8.75, -4.07, 11.33], [-7.71, -0.91, 13.17], [-3.3, 2.39, 13.24], [-5.47, 3.01, 13.24], [-9.98, -0.0, 13.27], [-8.72, -3.96, 15.08], [-13.25, -0.02, 15.11], [-10.98, -3.18, 15.23], [-10.99, -0.8, 15.27], [-5.6, 3.16, 17.08], [-9.85, -0.15, 17.1], [-7.68, -0.77, 17.1], [-3.33, 2.25, 17.17], [-11.03, -0.91, 19.01], [-8.74, -3.93, 19.08], [-10.91, -3.31, 19.08], [-4.54, 6.31, 19.11], [-3.29, 2.36, 20.92], [-9.92, -0.02, 20.96], [-5.54, 3.14, 21.07], [-7.67, -0.8, 21.11], [-2.27, 3.16, 22.92], [-13.18, -0.15, 22.95], [-11.01, -0.77, 22.95], [-8.76, -4.07, 23.02], [-7.73, -0.91, 24.85], [-3.31, 2.37, 24.88], [-5.47, 3.02, 24.92], [-10.05, -0.03, 25.01], [-8.69, -4.07, 26.8], [-13.14, -0.2, 26.9], [-2.29, 2.79, 27.05], [-10.92, -1.02, 26.97], [-5.12, 3.7, 28.1], [-9.81, -0.09, 28.74], [-7.66, -0.81, 28.77], [-3.42, 2.4, 29.11], [-4.29, -0.91, 7.06], [-6.58, 2.44, 7.22], [-8.46, 3.4, 7.91], [-6.09, 0.26, 8.06], [-9.91, 2.3, 9.21], [-3.4, -0.16, 9.16], [-7.66, -3.24, 9.3], [-5.58, 5.5, 9.43], [-4.4, -3.16, 11.22], [-6.55, -0.16, 11.25], [-4.37, -0.76, 11.27], [-6.65, 2.24, 11.33], [-5.6, 5.4, 13.17], [-9.96, 2.39, 13.24], [-7.58, -3.31, 13.24], [-3.33, -0.0, 13.27], [-6.61, 2.36, 15.08], [-6.6, -0.02, 15.11], [-8.87, 3.14, 15.23], [-4.34, -0.8, 15.27], [-7.71, -3.16, 17.08], [-3.2, -0.15, 17.1], [-5.58, 5.54, 17.1], [-9.98, 2.25, 17.17], [-4.38, -0.91, 19.01], [-6.63, 2.39, 19.08], [-8.8, 3.01, 19.08], [-6.65, -0.0, 19.11], [-9.94, 2.36, 20.92], [-3.27, -0.02, 20.96], [-7.65, -3.18, 21.07], [-5.56, 5.52, 21.11], [-8.93, 3.16, 22.92], [-6.53, -0.15, 22.95], [-4.36, -0.77, 22.95], [-6.65, 2.25, 23.02], [-5.58, 5.41, 24.86], [-9.98, 2.36, 24.9], [-7.61, -3.32, 24.97], [-3.35, -0.03, 24.98], [-6.6, 2.41, 26.76], [-6.61, 0.03, 26.77], [-8.85, 3.14, 26.85], [-4.38, -0.79, 26.98], [-7.63, -3.27, 28.84], [-2.89, 0.52, 28.04], [-1.11, -0.48, 28.94], [-9.87, 2.19, 28.79], [-7.6, 3.85, 53.42], [-2.89, 0.05, 52.71], [-6.46, -2.53, 52.6], [-4.82, 5.85, 51.51], [-8.98, 2.85, 51.41], [-8.49, -3.99, 50.7], [-3.63, -0.49, 50.44], [-10.83, 1.52, 49.63], [-5.68, 5.23, 49.29], [-9.62, -4.81, 48.61], [-8.67, 3.09, 47.6], [-6.65, -2.64, 46.95], [-3.07, -0.08, 46.66], [-11.44, 1.07, 45.77], [-7.46, 3.95, 45.51], [-1.04, 1.39, 44.93], [-5.84, -2.06, 44.68], [-5.44, 5.41, 43.79], [-10.63, 1.66, 43.5], [-8.61, -4.07, 42.85], [-7.63, 3.83, 41.81], [-2.83, 0.07, 41.16], [-6.41, -2.48, 40.88], [-4.85, 5.84, 39.99], [-8.84, 2.96, 39.73], [-8.44, -3.95, 39.16], [-3.65, -0.5, 38.89], [-10.86, 1.5, 38.02], [-5.68, 5.26, 37.72], [-9.64, -4.81, 37.08], [-8.82, 3.08, 35.97], [-6.8, -2.72, 35.28], [-3.09, -0.09, 35.05], [-11.45, 1.03, 34.03], [-7.68, 3.81, 33.91], [-1.39, 1.13, 33.57], [-5.85, -2.03, 33.05], [-5.4, 5.34, 32.26], [-10.7, 1.72, 31.7], [-8.5, -3.94, 30.94], [-5.33, 0.69, 53.42], [-5.17, 3.21, 52.71], [-8.73, 0.63, 52.6], [-2.54, 2.69, 51.51], [-6.7, -0.3, 51.41], [-10.76, -0.83, 50.7], [-5.9, 2.67, 50.44], [-8.56, -1.64, 49.63], [-3.4, 2.07, 49.29], [-11.89, -1.65, 48.61], [-6.4, -0.07, 47.6], [-8.92, 0.52, 46.95], [-5.35, 3.08, 46.66], [-9.17, -2.08, 45.77], [-5.19, 0.8, 45.51], [-3.32, 4.55, 44.93], [-8.11, 1.1, 44.68], [-3.17, 2.25, 43.79], [-8.35, -1.5, 43.5], [-10.88, -0.91, 42.85], [-5.36, 0.67, 41.81], [-5.1, 3.23, 41.16], [-8.68, 0.68, 40.88], [-2.58, 2.68, 39.99], [-6.56, -0.19, 39.73], [-10.71, -0.79, 39.16], [-5.93, 2.66, 38.89], [-8.59, -1.65, 38.02], [-3.41, 2.1, 37.72], [-11.91, -1.65, 37.08], [-6.47, -0.18, 35.99], [-9.15, 0.39, 35.2], [-5.51, 3.0, 35.14], [-9.25, -2.03, 34.02], [-5.43, 0.65, 33.93], [-3.73, 4.26, 33.78], [-8.03, 1.16, 33.1], [-3.23, 2.32, 32.3], [-8.35, -1.52, 31.73], [-10.75, -0.75, 30.63]], "relaxed_positions_A": [[-10.94, -0.91, 7.06], [-8.69, -3.88, 7.22], [-10.57, -2.92, 7.91], [-12.74, 0.26, 8.06], [-3.25, 2.3, 9.21], [-10.05, -0.16, 9.16], [-5.55, 3.07, 9.3], [-7.69, -0.82, 9.43], [-2.29, 3.16, 11.22], [-4.44, 6.16, 11.25], [-11.03, -0.76, 11.27], [-8.75, -4.07, 11.33], [-7.71, -0.91, 13.17], [-3.3, 2.39, 13.24], [-5.47, 3.01, 13.24], [-9.98, -0.0, 13.27], [-8.72, -3.96, 15.08], [-13.25, -0.02, 15.11], [-10.98, -3.18, 15.23], [-10.99, -0.8, 15.27], [-5.6, 3.16, 17.08], [-9.85, -0.15, 17.1], [-7.68, -0.77, 17.1], [-3.33, 2.25, 17.17], [-11.03, -0.91, 19.01], [-8.74, -3.93, 19.08], [-10.91, -3.31, 19.08], [-4.54, 6.31, 19.11], [-3.29, 2.36, 20.92], [-9.92, -0.02, 20.96], [-5.54, 3.14, 21.07], [-7.67, -0.8, 21.11], [-2.27, 3.16, 22.92], [-13.18, -0.15, 22.95], [-11.01, -0.77, 22.95], [-8.76, -4.07, 23.02], [-7.72, -0.92, 24.87], [-3.31, 2.38, 24.89], [-5.47, 3.01, 24.91], [-10.01, -0.04, 25.0], [-8.68, -4.08, 26.8], [-13.15, -0.22, 26.91], [-2.26, 2.79, 27.06], [-10.92, -1.03, 26.97], [-5.17, 3.69, 28.16], [-9.79, -0.08, 28.71], [-7.63, -0.79, 28.81], [-3.4, 2.43, 29.1], [-4.29, -0.91, 7.06], [-6.58, 2.44, 7.22], [-8.46, 3.4, 7.91], [-6.09, 0.26, 8.06], [-9.91, 2.3, 9.21], [-3.4, -0.16, 9.16], [-7.66, -3.24, 9.3], [-5.58, 5.5, 9.43], [-4.4, -3.16, 11.22], [-6.55, -0.16, 11.25], [-4.37, -0.76, 11.27], [-6.65, 2.24, 11.33], [-5.6, 5.4, 13.17], [-9.96, 2.39, 13.24], [-7.58, -3.31, 13.24], [-3.33, -0.0, 13.27], [-6.61, 2.36, 15.08], [-6.6, -0.02, 15.11], [-8.87, 3.14, 15.23], [-4.34, -0.8, 15.27], [-7.71, -3.16, 17.08], [-3.2, -0.15, 17.1], [-5.58, 5.54, 17.1], [-9.98, 2.25, 17.17], [-4.38, -0.91, 19.01], [-6.63, 2.39, 19.08], [-8.8, 3.01, 19.08], [-6.65, -0.0, 19.11], [-9.94, 2.36, 20.92], [-3.27, -0.02, 20.96], [-7.65, -3.18, 21.07], [-5.56, 5.52, 21.11], [-8.93, 3.16, 22.92], [-6.53, -0.15, 22.95], [-4.36, -0.77, 22.95], [-6.65, 2.25, 23.02], [-5.58, 5.4, 24.87], [-9.98, 2.35, 24.91], [-7.6, -3.33, 24.96], [-3.32, -0.02, 24.98], [-6.6, 2.41, 26.77], [-6.58, 0.03, 26.77], [-8.85, 3.15, 26.84], [-4.37, -0.79, 26.97], [-7.6, -3.24, 28.83], [-2.88, 0.54, 28.02], [-1.1, -0.48, 28.94], [-9.86, 2.2, 28.82], [-7.61, 3.86, 53.42], [-2.91, 0.07, 52.71], [-6.47, -2.51, 52.6], [-4.83, 5.87, 51.51], [-8.99, 2.87, 51.42], [-8.5, -3.97, 50.7], [-3.64, -0.48, 50.44], [-10.85, 1.54, 49.63], [-5.69, 5.25, 49.29], [-9.63, -4.79, 48.61], [-8.68, 3.1, 47.6], [-6.66, -2.63, 46.95], [-3.09, -0.06, 46.66], [-11.45, 1.09, 45.77], [-7.48, 3.97, 45.51], [-1.06, 1.4, 44.93], [-5.85, -2.05, 44.68], [-5.45, 5.42, 43.79], [-10.64, 1.67, 43.5], [-8.62, -4.05, 42.85], [-7.65, 3.84, 41.81], [-2.84, 0.09, 41.17], [-6.42, -2.46, 40.88], [-4.87, 5.86, 39.99], [-8.85, 2.98, 39.73], [-8.45, -3.93, 39.16], [-3.67, -0.48, 38.89], [-10.88, 1.52, 38.02], [-5.69, 5.27, 37.73], [-9.65, -4.79, 37.08], [-8.8, 3.1, 35.99], [-6.76, -2.7, 35.29], [-3.04, -0.05, 35.04], [-11.45, 1.04, 34.06], [-7.67, 3.84, 33.94], [-1.33, 1.17, 33.5], [-5.82, -2.01, 33.07], [-5.41, 5.34, 32.22], [-10.71, 1.71, 31.67], [-8.54, -3.97, 30.95], [-5.34, 0.7, 53.42], [-5.18, 3.22, 52.71], [-8.75, 0.64, 52.6], [-2.56, 2.71, 51.51], [-6.72, -0.29, 51.42], [-10.78, -0.81, 50.7], [-5.92, 2.68, 50.44], [-8.57, -1.62, 49.63], [-3.42, 2.09, 49.29], [-11.91, -1.63, 48.61], [-6.41, -0.06, 47.6], [-8.93, 0.53, 46.95], [-5.36, 3.1, 46.66], [-9.18, -2.07, 45.77], [-5.2, 0.81, 45.51], [-3.33, 4.56, 44.93], [-8.12, 1.11, 44.68], [-3.18, 2.27, 43.79], [-8.37, -1.49, 43.5], [-10.9, -0.9, 42.85], [-5.37, 0.68, 41.81], [-5.11, 3.25, 41.17], [-8.69, 0.7, 40.88], [-2.59, 2.7, 39.99], [-6.58, -0.18, 39.73], [-10.73, -0.77, 39.16], [-5.94, 2.67, 38.89], [-8.61, -1.64, 38.02], [-3.42, 2.12, 37.73], [-11.92, -1.63, 37.08], [-6.45, -0.16, 36.01], [-9.17, 0.37, 35.18], [-5.47, 3.03, 35.16], [-9.25, -2.03, 34.06], [-5.42, 0.66, 33.94], [-3.72, 4.27, 33.73], [-8.03, 1.16, 33.11], [-3.23, 2.31, 32.27], [-8.37, -1.53, 31.71], [-10.74, -0.75, 30.63]], "largest_force_eV_per_A": 0.031}, "run_times": ["structure search with the learned potential PET-MAD and D3 (176 atoms): 325 s on 16 vCPUs (AMD EPYC).", "r²SCAN+rVV10 potentials and edges of a bulk crystal in our DFT code, 2 runs (12 to 20 atoms): 6 to 14 s each on 16 vCPUs (AMD EPYC).", "HSE06 band edges of a bulk crystal in our DFT code, 2 runs (12 to 20 atoms): 18 to 31 s each on 16 vCPUs (AMD EPYC).", "r²SCAN+rVV10 relaxation of a slab in our DFT code, 3 runs (80 to 176 atoms): 57 to 518 s each on 16 vCPUs (AMD EPYC).", "r²SCAN+rVV10 single point of a slab in our DFT code, 3 runs (80 to 176 atoms): 62 to 370 s each on 16 vCPUs (AMD EPYC, Intel Xeon)."]}